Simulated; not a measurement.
{"formula": "BaYPt2P2", "space_group": "P-3m1", "property": "plasma frequency and Fermi velocity", "method": {"name": "r²SCAN", "program": "The DFT code and BoltzTraP2 26.3.1", "known_error": "In our tests on 28 metals, its plasma frequencies missed the measured ones by 13% in the median and were mostly too high, most of all in the magnets Fe and FeSn, at 1.7 and 2.6 times the measured."}, "notes": ["BoltzTraP2 interpolated the bands from 449 irreducible k-points. The sums over the Fermi surface are at 300 K, without spin–orbit coupling. The plasma frequency is Drude's, unscreened. All electrons are taken to have one mean free path λ, which isn't calculated. Correlations that make electrons heavier are left out."], "structure": {"cell": {"a": 4.148, "c": 8.675}, "sites": [["Ba", "1a", 0, 0, 0], ["Y", "1b", 0, 0, 0.5], ["Pt", "2d", "1/3", "2/3", 0.2824], ["P", "2d", "1/3", "2/3", 0.723]], "relaxed_in": "r²SCAN", "starting_structure": "a guess, made by putting other elements into a structure that a learned potential had relaxed, and scaling its cell"}, "values": {"plasma_frequency_eV": 3.87, "rms_fermi_velocity_1e5_m_per_s": 8.02, "resistivity_times_mean_free_path_1e-16_ohm_m2": 26.9, "lowest_plasma_frequency_eV": 0.63, "highest_plasma_frequency_eV": 4.72, "resistivity_times_mean_free_path_along_best_axis_1e-16_ohm_m2": 18.1, "resistivity_times_mean_free_path_along_worst_axis_1e-16_ohm_m2": 858}, "ground_state": {"method": "r²SCAN", "program": "dft", "energy_above_hull_meV_per_atom": 16, "magnetic_order": "none"}, "notes_on_the_results": {"notes": ["The plasma frequency is 4.72 eV in the ab plane and 0.63 along c, with a root mean square of 3.87. On their own k-mesh, these sums have 0.19 states per eV and atom at the Fermi level.", "The resistivity times λ is 18.1 × 10⁻¹⁶ Ω m² in the ab plane and 858 along c, with a harmonic mean of 26.9."]}, "run_times": {"this_property": ["r²SCAN single point with band energies, 2 runs (6 atoms, 450 k-points): 13 s (bands at 69 k-points) and 18 s (bands at 198 k-points) on 4 vCPUs (AMD EPYC).", "r²SCAN single point with band energies, 3 runs (6 atoms, 450 k-points): from 9 s to 13 s (both of those: bands at 320 k-points) on 16 vCPUs (AMD EPYC), summing to 33 s.", "BoltzTraP2, band interpolation and Boltzmann transport, 3 runs (6 atoms, 5 bands): from 7 s (449 irreducible k-points) to 8 s (198 irreducible k-points) on 4 vCPUs (AMD EPYC), summing to 23 s.", "Together these used 12 vCPU-minutes."]}}